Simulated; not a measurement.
{"property": "nucleation of a metal on a surface: a small cluster, flat against heaped", "metal": "Ti", "atoms": 2, "substrate": "bare monoclinic HfO₂(-111)", "series": ["Ti clusters on bare monoclinic HfO₂(-111), by the number of atoms", "Clusters of 2 atoms on bare monoclinic HfO₂(-111), by the metal", "Clusters of 2 Ti atoms, by the substrate"], "slab": "The slab was cut from the bulk crystal, with 3 trilayers, of which the lowest is held. Its back is bare and relaxed. Its cell has 108 atoms.", "method": "Plane-wave PAW DFT, with a dipole correction, a 2×2 k-mesh and 0.03 eV of Gaussian smearing, from which the energies are extrapolated to none. r²SCAN+rVV10 (cutoff 570 eV) chose the structures. PBEsol (510 eV) and rev-vdW-DF2 (510 eV) relaxed those again wherever they give a value, with no wider search. All are on r²SCAN+rVV10's lattice. HSE06+D3(BJ) (510 eV) gives single points on r²SCAN+rVV10's structures. In the DFT code each final energy had a search for lower electronic states with collinear spins, which doesn't try every magnetic order. There is no spin–orbit, zero-point or thermal term, and no vibrations were calculated. The free atom is in each method's lowest state, which needn't be the real atom's.", "search": "The learned potentials PET-MAD-S v1.6.0 and PET-OMat-S v1.0.0 (with D3) and a third one relaxed 350 random, grown and altered starts, and any that split or came within 4.3 Å of its periodic image was dropped. r²SCAN+rVV10 at 450 eV on a 1×1 k-mesh shifted off Γ began to relax 15 of their low structures, and went on with 6, of which 3 had the full settings. A potential also chose some of the relaxations' steps, but every structure here ends on DFT's own forces (at most 0.06 eV/Å, or 0.08 in the other relaxed methods). In PBEsol the lone adatom is a lower one, at another site or spin than the one that is printed, from a separate search for its diffusion in the same cell. The clusters had no such search, so that is left out of the agreement on the binding's sign.", "definitions": "A cluster is heaped if an atom sits on top of others, or stands over 1.2 Å above one and clearly further from the slab, so an upright one counts. Any other is called flat, and can be tilted, puckered or even three-dimensional. Either may be a saddle. One under which a bond of the slab has parted counts apart, as reacted. Reactions, alloying and defects weren't searched for. But for their difference, the energies are of the lower of flat and heaped, and a positive binding is a gain.", "known_errors": "This method missed our own marks against measurements. In r²SCAN+rVV10, dimers' binding on metals had a median error of 47% (0.09 eV; always guessing the measured median gives 34%), too strong in 6 of 14, with the right sign in 10 of 11 changes over 0.1 eV. Lone atoms' binding, nearly all on metals, had a median error of 26% (0.53 eV; always guessing the measured median gives 15%), too strong in 21 of 26, with the right sign in 48 of 62 changes over 0.1 eV. Whether the flat cluster of six is the lower gave the observed wetting in 50 of 59 pairs, and wrongly said 'wets' in 9 and 'does not wet' in 0, while guessing that metals alone are wetted gets 50. No nitride, silica or passivated face was among these. A search of twice the effort from another seed, on 25 random pairs of this sort, ended over 0.1 eV lower for 8 of 129 structures and as much higher for 1 (by at most 1.2 eV, or 11% of that one's binding against free atoms). It found 6 forms that the first hadn't, and missed 3. With a denser mesh (and a metal one layer thicker) or a wider sheet, the binding per atom of 12 clusters of four against free atoms moved by at most 0.09 eV (2%). Heaped less flat moved by at most 0.11 eV (10% of its mean size), but for one case whose new search missed the lowest heap, by 2.0 eV.", "doubts": ["Some of these results are doubtful; see the notes after them."], "energies_eV": {"binding per atom, against lone adatoms": {"r²SCAN+rVV10": 0.42, "PBEsol": 0.62, "rev-vdW-DF2": 0.58, "HSE06+D3(BJ)": 0.42}, "binding of the last atom, against a lone adatom": {"r²SCAN+rVV10": 0.83, "PBEsol": 1.24, "rev-vdW-DF2": 1.16, "HSE06+D3(BJ)": 0.85}, "energy per atom over the bulk metal": {"r²SCAN+rVV10": 1.67, "PBEsol": 2.03, "rev-vdW-DF2": 1.92}, "binding per atom, against free atoms": {"r²SCAN+rVV10": 3.2, "PBEsol": 3.8, "rev-vdW-DF2": 3.47, "HSE06+D3(BJ)": 3.07}}, "agreement_on_the_sign": {"binding per atom, against lone adatoms": "all 3 methods agree"}, "forms_not_found": {"heaped": "Of the heaped structures that r²SCAN+rVV10 followed, 3 became flat."}, "reacted_over_the_lowest_intact_in_r²SCAN+rVV10_eV": -0.61, "structures_in_r²SCAN+rVV10": {"surface_cell_ang": [[11.87, 0.0], [-4.94, 11.03]], "flat": {"shape": "a line", "raised_atoms": 0, "distances_between_neighbours_ang": [2.91], "each_atom's_nearest_in_the_slab_ang": ["O 2.04, O 2.09", "O 2.09, O 2.11"], "heights_over_the_clean_slab's_highest_atom_but_H_ang": [0.8, 0.71], "largest_move_of_a_slab_atom_but_H_ang": 0.3, "bader_charge_e": 1.32, "atoms'_Hirshfeld_moments_muB": [1.4, 1.8], "moment_of_the_cell_muB": 4.0, "highest_filled_and_lowest_empty_level_on_the_mesh_from_the_vacuum_eV": [-3.5, -2.54], "binding_within_the_cluster_lifted_off_and_frozen_eV": 1.21, "binding_of_that_frozen_cluster_to_the_slab_eV": 5.19, "distance_to_its_periodic_image_ang": 9.8, "atoms_from_its_middle_ang": ["Ti -0.25 -1.43 0.05", "Ti 0.25 1.43 -0.05"], "nearest_slab_atoms_ang": ["O -0.65 -1.17 -1.94", "O -0.27 -3.39 -0.67", "O 0.26 3.42 -0.69", "O 0.14 1.25 -2.15", "Hf -1.99 -2.82 -1.74", "Hf 1.41 -0.55 -2.10", "Hf -1.87 0.62 -1.86", "Hf 1.50 2.84 -2.29", "O -3.04 -0.99 -1.22", "O -2.43 2.76 -1.28"]}, "reacted": {"shape": "a line", "distances_between_neighbours_ang": [2.91], "each_atom's_nearest_in_the_slab_ang": ["O 1.89, O 2.05, O 2.15", "O 1.99, O 2.05"], "heights_over_the_clean_slab's_highest_atom_but_H_ang": [0.84, 0.7], "slab_bonds_parted": {"Hf–O": 2}, "largest_move_of_a_slab_atom_but_H_ang": 1.97, "bader_charge_e": 1.77, "atoms'_Hirshfeld_moments_muB": [1.5, 0.4], "moment_of_the_cell_muB": 2.0, "highest_filled_and_lowest_empty_level_on_the_mesh_from_the_vacuum_eV": [-3.37, -2.48], "distance_to_its_periodic_image_ang": 10.0, "atoms_from_its_middle_ang": ["Ti -1.05 -1.00 0.07", "Ti 1.05 1.00 -0.07"], "nearest_slab_atoms_ang": ["O -0.93 0.89 0.04", "O 2.83 1.76 -0.73", "O -2.84 -1.60 -0.74", "O -0.25 -2.65 -1.06", "Hf 1.61 3.07 -1.84", "O -0.92 -0.60 -2.69", "Hf 1.12 -1.18 -1.88", "Hf -1.93 -2.56 -2.37", "Hf -1.31 1.40 -1.99", "O 3.14 -0.55 -2.05"]}}, "states_in_HSE06+D3(BJ)": {"flat": {"moment_of_the_cell_muB": 4.0, "highest_filled_and_lowest_empty_level_on_the_mesh_from_the_vacuum_eV": [-3.56, -2.05]}, "clean slab": {"band_edges_from_the_vacuum_on_a_2x2_mesh_through_Gamma_eV": [-7.52, -1.91]}}, "lone_adatom": {"binding_against_the_free_atom_eV": {"r²SCAN+rVV10": 2.79, "PBEsol": 3.18, "rev-vdW-DF2": 2.89, "HSE06+D3(BJ)": 2.65}, "in_r²SCAN+rVV10": {"each_atom's_nearest_in_the_slab_ang": ["O 2.00, O 2.15"], "heights_over_the_clean_slab's_highest_atom_but_H_ang": [0.76], "largest_move_of_a_slab_atom_but_H_ang": 0.23, "bader_charge_e": 0.69, "atoms'_Hirshfeld_moments_muB": [2.7], "moment_of_the_cell_muB": 4.0, "highest_filled_and_lowest_empty_level_on_the_mesh_from_the_vacuum_eV": [-3.44, -2.42]}}, "free_atom's_unpaired_electrons": {"r²SCAN+rVV10": 4.0, "PBEsol": 4.0, "rev-vdW-DF2": 3.5, "HSE06+D3(BJ)": 2.0}, "bulk_metal_cohesive_energy_eV": {"r²SCAN+rVV10": 4.88, "PBEsol": 5.82, "rev-vdW-DF2": 5.38}, "clean_slab_in_r²SCAN+rVV10": {"band_edges_from_the_vacuum_on_a_2x2_mesh_through_Gamma_eV": [-6.84, -2.35]}, "notes_on_the_results": {"doubts": ["With 1 and 2 Ti a reacted structure lies lower in r²SCAN+rVV10, so the intact ones that the energies use are only metastable."]}, "run_times": ["relaxations with a learned potential, and not DFT, 5 runs (109 to 110 atoms): 1 to 17 s each on one shared H100.", "search for a cluster's structures on the learned potential PET-MAD-S v1.6.0, 2 runs (109 to 110 atoms): 893 to 1,538 s each on 8 vCPUs (AMD EPYC).", "search for a cluster's structures on the learned potential PET-OMat-S v1.0.0, 2 runs (109 to 110 atoms): 382 to 1,464 s each on 8 vCPUs (AMD EPYC).", "r²SCAN+rVV10 points of a first look at a cluster, in the DFT code, 14 runs (109 to 110 atoms): 201 to 606 s each on 8 vCPUs (AMD EPYC).", "r²SCAN+rVV10 points of a first look at a cluster (first steps chosen on PET-MAD-S v1.6.0, corrected to them), in the DFT code, 6 runs (109 to 110 atoms): 318 to 1,907 s each on 8 vCPUs (AMD EPYC, Intel Xeon).", "r²SCAN+rVV10 points of a first look at a cluster (first steps chosen on PET-OMat-S v1.0.0, corrected to them), in the DFT code, 7 runs (109 to 110 atoms): 307 to 749 s each on 8 vCPUs (AMD EPYC, Intel Xeon).", "r²SCAN+rVV10 points that relax a cluster, in the DFT code, 3 runs (109 to 110 atoms): 400 to 1,983 s each on 8 vCPUs (AMD EPYC).", "r²SCAN+rVV10 points that relax a cluster (first steps chosen on PET-OMat-S v1.0.0, corrected to them), in the DFT code, 4 runs (109 to 110 atoms): 259 to 1,443 s each on 8 vCPUs (AMD EPYC, Intel Xeon).", "r²SCAN+rVV10 points that relax a cluster (first steps chosen on PET-MAD-S v1.6.0, corrected to them), in the DFT code, 4 runs (109 to 110 atoms): 476 to 2,151 s each on 8 vCPUs (AMD EPYC, Intel Xeon).", "r²SCAN+rVV10 points that relax a cluster, with the search for lower states, in the DFT code, 3 runs (109 to 110 atoms): 4,302 to 8,183 s each on 16 vCPUs (Intel Xeon).", "r²SCAN+rVV10 points that relax a cluster, with the search for lower states (first steps chosen on PET-MAD-S v1.6.0, corrected to them), in the DFT code, 2 runs (109 to 110 atoms): 4,452 to 4,541 s each on 16 vCPUs (Intel Xeon).", "r²SCAN+rVV10 points that relax a cluster, with the search for lower states (first steps chosen on PET-OMat-S v1.0.0, corrected to them), in the DFT code (110 atoms): 5,417 s on 16 vCPUs (Intel Xeon).", "PBEsol points that relax a cluster, with the search for lower states, in the DFT code, 2 runs (109 to 110 atoms): 760 to 2,754 s each on 16 vCPUs (AMD EPYC, Intel Xeon).", "rev-vdW-DF2 points that relax a cluster, with the search for lower states, in the DFT code, 2 runs (109 to 110 atoms): 722 to 989 s each on 16 vCPUs (AMD EPYC).", "HSE06+D3(BJ) single point, with no result as it ran out of memory, 2 runs: 4,851 to 4,954 s each on 32 vCPUs (Intel Xeon).", "HSE06+D3(BJ) single point of a cluster on its slab, with the search for lower states, in the DFT code, 2 runs (109 to 110 atoms): 3,589 to 4,394 s each on 60 vCPUs (Intel Xeon).", "r²SCAN+rVV10 single points of a cluster lifted off its slab, with the search for lower states, in the DFT code (2 atoms): 860 s on 8 vCPUs (Intel Xeon).", "r²SCAN+rVV10 relaxation of a clean slab (108 atoms): 353 s on 16 vCPUs (AMD EPYC).", "test of whether clusters break a slab's bonds, on the learned potential PET-MAD-S v1.6.0 (112 atoms): 346 s on 4 vCPUs (AMD EPYC).", "test of whether clusters break a slab's bonds, on the learned potential PET-OMat-S v1.0.0 (112 atoms): 254 s on 4 vCPUs (AMD EPYC).", "drawing of a cluster's random starts, 14 runs (109 to 114 atoms): 1 to 4 s each on 4 vCPUs (AMD EPYC, Intel Xeon).", "PBEsol relaxation of a clean slab, 2 runs (108 atoms): 50 to 159 s each on 16 vCPUs (AMD EPYC).", "rev-vdW-DF2 relaxation of a clean slab, 2 runs (108 atoms): 60 to 187 s each on 16 vCPUs (AMD EPYC).", "r²SCAN+rVV10 single point of a clean slab, with the search for lower states, in the DFT code (108 atoms): 292 s on 16 vCPUs (AMD EPYC).", "r²SCAN+rVV10 states of a free atom in the DFT code (1 atoms): 54 s on 8 vCPUs (AMD EPYC).", "r²SCAN+rVV10 relaxation of a bulk metal in the DFT code (2 atoms): 18 s on 8 vCPUs (AMD EPYC).", "r²SCAN+rVV10 single point of a clean slab, for its band edges, in the DFT code (108 atoms): 10 s on one H200.", "PBEsol single point of a clean slab, with the search for lower states, in the DFT code (108 atoms): 125 s on 16 vCPUs (AMD EPYC).", "PBEsol states of a free atom in the DFT code (1 atoms): 69 s on 8 vCPUs (AMD EPYC).", "PBEsol relaxation of a bulk metal in the DFT code (2 atoms): 9 s on 8 vCPUs (AMD EPYC).", "rev-vdW-DF2 single point of a clean slab, with the search for lower states, in the DFT code (108 atoms): 132 s on 16 vCPUs (AMD EPYC).", "rev-vdW-DF2 states of a free atom in the DFT code (1 atoms): 124 s on 8 vCPUs (AMD EPYC).", "rev-vdW-DF2 relaxation of a bulk metal in the DFT code (2 atoms): 12 s on 8 vCPUs (AMD EPYC).", "HSE06+D3(BJ) single point of a clean slab, with the search for lower states, in the DFT code (108 atoms): 84 s on one H200.", "HSE06+D3(BJ) states of a free atom in the DFT code (1 atoms): 41 s on 8 vCPUs (AMD EPYC).", "HSE06+D3(BJ) single point of a clean slab, for its band edges, in the DFT code (108 atoms): 15 s on one H200."]}